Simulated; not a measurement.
{"material": "Fm-3m HoTe(100) on Cmcm InPO₄(112)", "family": "metals on semiconductors and insulators", "design": {"substrate": "InPO4", "film": "HoTe", "fit": 1}, "method": "One abrupt interface between two stoichiometric slabs in vacuum, at 0 K, with the film strained to the substrate. Indices are on the axes of each space group's standard setting. Each crystal was relaxed beforehand in r²SCAN+rVV10 in VASP. The learned potential PET-MAD ranked its faces and endings, and with D3 chose the arrangement, and but for magnetic metals and some other magnets set the film's thinning and inner displacements and each slab's far face, which DFT holds as they are. r²SCAN+rVV10 in our DFT code (PAW, 480 eV, dipole correction) relaxed up to 6 Å on each side of the interface, and the same atoms of each slab alone, for up to three pairs of endings. The values are those of the pair with the highest work of separation less the cost of its two cuts, which is the potential's less what the bare slabs gain in DFT. Band edges are those of the unstrained bulk crystals in HSE06, plus any spin–orbit shift from r²SCAN in VASP, lined up by the atoms' potentials in each slab's middle, and followed to the interface along any field there.", "check_against_measurements": {"summary": "The barriers were compared with published measurements on 249 pairs, whatever face was measured and with a pair's two barriers related by its measured gap, and were 0.45 eV off for electrons and 0.53 for holes (root mean square), with the largest misses on wide gaps. Their differences between two substrates under one metal beat predicting none, though for electrons only narrowly without the gaps of over 5 eV, but those between two metals on one substrate didn't: they were 0.44 eV off against 0.38, though 70% of those measured at 0.2 eV or more had the right sign. The works were compared with those of 62 pairs, mostly from liquid drops on ceramics or glass and then raised by 28% (the median by which the solid metals' calculated surface energies exceed their liquids' measured surface tensions), and were 0.76 J/m² too high on average, most of all on nitrides, SiC and diamond, and their differences were worse than predicting none (1.04 against 0.54 J/m²). The dipole is unchecked. Where two metals' barriers were calculated to differ by 0.65 eV or more, the measured difference was typically a third of that, so a ranking of metals is the calculation's, and may not hold in real contacts. The 25 electron barriers that were calculated at 0.6 eV or less, with 1.5 eV or more for holes, were 0.5 eV too low on average. About a fifth of the library was added after this comparison: most of its magnets, ordered alloys and semimetals, every crystal of over 24 atoms, and those with Pr, Nd or a noble gas. Eleven electron barriers with those metals, seven of them Cr's, were then 0.77 eV off, or 0.43 without Cr on BN, which was 2.2 eV too low. Three more were stopped unfinished.", "properties": {"electron barrier": {"bar": "missed, with an error in a change of substrate of 0.63 eV, against a bar of 0.40 and 1.31 for predicting no change", "least_change_taken_as_resolved": "0.65 eV"}, "hole barrier": {"bar": "missed, with an error in a change of substrate of 0.80 eV, against a bar of 0.40 and 1.71 for predicting no change", "least_change_taken_as_resolved": "0.8 eV"}}, "failed": {"a barrier's change between two metals on one substrate": "an error of 0.44 eV, against a bar of 0.40 and 0.38 for predicting no change", "work of separation": "an error in a change of 1.04 J/m², against a bar of 0.45 and 0.54 for predicting no change"}}, "known_limit": "Against measurements of liquid metals on crystals with a gap, this method's works of separation did worse than predicting no change. They are those of ideal, clean faces, and can be many times the measured ones, above all on diamond, SiC and nitrides. Where our DFT code holds a lanthanide's 4f shell in the core, it uses pslibrary's PAW files with an added f projector. That projector was set by agreement with VASP, so a repeat in VASP isn't wholly independent.", "warnings": ["The 4f electrons of Ho are held in the core, as for a trivalent atom, by pslibrary's PAW files with an added f projector that was set by agreement with VASP.", "Nothing tests how far the two crystals would react in time, or whether this interface could be grown. Other faces, endings or oxygen contents can give very different values."], "caution": "Some of these results are doubtful; see the notes after them.", "substrate": {"formula": "InPO4", "space_group": "Cmcm", "lattice_lengths_A": [5.329, 7.944, 6.783], "face": "(112)", "cells_in_the_ending": 1, "outer_planes_before_relaxing": "O, O₂ at 1.0 Å, PO at 1.3 Å, In₂ at 1.7 Å", "on_the_relaxed_bare_face": "each element's outermost atom lies at a depth of 0.0 Å for O, 0.9 Å for P and 1.5 Å for In", "hse06_gap_eV": 4.53, "r2scan_rvv10_gap_without_spin_orbit_coupling_eV": 3.34, "spin_orbit_coupling_included": true, "bare_ionisation_energy_eV": 9.23, "bare_electron_affinity_eV": 4.7}, "film": {"formula": "HoTe", "space_group": "Fm-3m", "lattice_lengths_A": [6.089, 6.089, 6.089], "face": "(100)", "cells_in_the_ending": 1, "outer_planes_before_relaxing": "HoTe, HoTe at 3.0 Å", "on_the_relaxed_bare_face": "each element's outermost atom lies at a depth of 0.0 Å for Te and 0.8 Å for Ho", "note": "The lattice lengths are the unstrained crystal's, and the bare levels the strained film's.", "bare_work_function_eV": 3.41}, "fit": "6 cells of HoTe(100) on 2 of InPO₄(112), with [01-3] along [1-10], in 106.7 Å² and 216 atoms; the film is strained by −0.4% and −3.7% in the plane and +0.6% along its normal", "values": {"electron_barrier_eV": 0.24, "hole_barrier_eV": 4.28, "work_of_separation_J_per_m2": 1.79, "shortest_distance_across_A": 2.06, "interface_dipole_eV": -1.53}, "standard_errors": {"electron_barrier_eV": 0.2, "hole_barrier_eV": 0.2, "interface_dipole_eV": 0.2}, "definitions": {"electron_barrier_eV": "The substrate's conduction edge less the Fermi level.", "hole_barrier_eV": "The Fermi level less the substrate's valence edge.", "work_of_separation_J_per_m2": "The energy to part the interface into two relaxed slabs, with the film still strained.", "shortest_distance_across_A": "The shortest distance between an atom of the substrate and one of the film.", "interface_dipole_eV": "How far joining raises the film's levels against the substrate's, from where a common vacuum level puts them.", "standard_errors": "Rough allowances for tied endings, a field in a slab, charge in r²SCAN's bands or a semimetal's gap on the k-mesh. They aren't statistical, and leave out the method's own error."}, "search": ["the learned potential PET-MAD, with D3's dispersion, relaxed 32 placings, and has a work of separation of 1.63 J/m² for this one", "InPO₄ ends, before relaxing and in one cell of its face, in O, O₂ at 1.0 Å, PO at 1.3 Å, In₂ at 1.7 Å", "HoTe ends, before relaxing and in one cell of its face, in HoTe, HoTe at 3.0 Å", "the potential has no spin, and was given Y in place of Ho"], "other_endings": [], "bonding": "shortest distance across 2.06 Å (Ho–O, the film's atom first); contacts within 1.17 times their covalent radii and 0.7 Å of both atoms' shortest: Ho–O 12.2 per nm² at 2.06–2.58 Å, Ho–P 0.9 per nm² at 2.89 Å, Te–In 0.9 per nm² at 2.94 Å, Ho–In 1.9 per nm² at 3.09–3.41 Å", "structure": {"cell_A": [[-9.566, 0.0, 0.0], [3.629, -11.152, 0.0], [0.0, 0.0, 44.8]], "symbols": "O O O P O In In O P O O O O O O P O In In O P O O O O O O P O In In O P O O O O O O P O In In O P O O O O O O P O In In O P O O O O O O P O In In O P O O O O O O P O In In O P O O O O O O P O In In O P O O O O O O P O In In O P O O O O O O P O In In O P O O O O O O P O In In O P O O O O O O P O In In O P O O O O O O P O In In O P O O O O O O P O In In O P O O O Ho Te Ho Te Ho Te Ho Te Ho Te Ho Te Ho Te Ho Te Ho Te Ho Te Ho Te Ho Te Ho Te Ho Te Ho Te Ho Te Ho Te Ho Te Ho Te Ho Te Ho Te Ho Te Ho Te Ho Te", "substrate_atoms": 168, "positions_from_the_learned_potential_A": [[-6.9, -5.25, 6.78], [-0.36, -3.31, 6.73], [2.29, -8.83, 7.33], [-6.34, -3.95, 7.46], [-5.23, -0.04, 7.37], [-6.69, -6.96, 7.94], [0.51, -1.77, 7.87], [-7.33, -2.8, 7.64], [2.44, -10.12, 8.21], [-5.81, -4.46, 8.81], [1.06, -10.69, 8.59], [-0.02, -7.28, 8.77], [-6.39, -9.69, 9.48], [2.04, -6.62, 9.88], [-9.09, -1.32, 9.98], [0.55, -7.03, 10.17], [-8.25, -3.62, 10.26], [0.05, -10.41, 10.48], [-6.58, -4.81, 10.68], [-0.06, -5.94, 11.01], [0.61, -2.52, 11.0], [0.53, -8.32, 11.04], [-5.62, -2.96, 11.37], [1.69, -10.99, 11.6], [-8.29, -2.02, 12.26], [-0.97, -10.1, 12.55], [-7.18, -4.73, 12.71], [2.35, -10.53, 12.89], [-6.48, -7.1, 12.91], [-6.6, -2.68, 13.28], [0.0, -8.25, 13.28], [1.7, -9.4, 13.65], [-7.13, -5.97, 13.66], [-6.02, -0.62, 13.84], [0.97, -6.41, 14.0], [-0.12, -3.33, 14.29], [-6.48, -5.53, 14.96], [-7.57, -2.46, 15.25], [-0.58, -8.24, 15.41], [0.53, -2.9, 15.58], [0.12, -10.62, 15.6], [0.0, -6.19, 15.97], [-6.6, -0.61, 15.97], [-0.12, -1.76, 16.34], [-0.53, -9.48, 16.36], [0.58, -4.14, 16.53], [2.78, -9.92, 16.69], [1.7, -6.85, 16.98], [0.12, -9.05, 17.65], [-5.75, -5.97, 17.94], [-7.18, -0.6, 18.1], [-7.22, -6.41, 18.27], [-6.48, -2.98, 18.29], [1.81, -9.7, 18.66], [0.0, -4.13, 18.66], [1.7, -5.28, 19.03], [-7.13, -1.84, 19.05], [2.39, -7.65, 19.22], [-8.6, -2.28, 19.38], [-6.06, -10.36, 19.67], [-6.54, -1.49, 20.42], [0.84, -9.3, 20.58], [-5.14, -4.03, 21.08], [-0.55, -9.88, 20.89], [0.05, -6.52, 21.17], [0.11, -1.99, 21.28], [1.89, -7.41, 21.27], [-6.21, -8.86, 21.83], [-0.58, -5.3, 21.83], [-5.58, -11.12, 21.94], [-6.93, -5.59, 22.08], [-8.29, -2.22, 23.07], [-0.05, -4.93, 23.2], [-6.71, -0.23, 22.97], [1.6, -7.05, 24.89], [-7.63, -1.06, 23.86], [1.16, -8.99, 23.4], [-7.74, -4.42, 24.23], [-1.66, -9.92, 23.55], [-8.71, -0.17, 24.61], [0.9, -8.41, 24.81], [-6.86, -1.58, 25.08], [-0.64, -8.29, 24.99], [1.56, -9.36, 25.82], [-2.11, -5.25, 6.78], [-5.15, -3.31, 6.73], [-2.49, -8.83, 7.33], [-1.55, -3.95, 7.46], [-0.45, -0.04, 7.37], [-1.91, -6.96, 7.94], [-4.27, -1.77, 7.87], [-2.55, -2.8, 7.64], [-2.34, -10.12, 8.21], [-1.03, -4.46, 8.81], [-3.73, -10.69, 8.59], [-4.81, -7.28, 8.77], [-1.6, -9.69, 9.48], [-2.74, -6.62, 9.88], [-4.3, -1.32, 9.98], [-4.23, -7.03, 10.17], [-3.47, -3.62, 10.26], [-4.73, -10.41, 10.48], [-1.8, -4.81, 10.68], [-4.85, -5.94, 11.01], [-4.17, -2.52, 11.0], [-4.25, -8.32, 11.04], [-0.83, -2.96, 11.37], [-3.09, -10.99, 11.6], [-3.51, -2.02, 12.26], [-5.75, -10.1, 12.55], [-2.39, -4.73, 12.71], [-2.43, -10.53, 12.89], [-1.7, -7.1, 12.91], [-1.81, -2.68, 13.28], [-4.78, -8.25, 13.28], [-3.09, -9.4, 13.65], [-2.35, -5.97, 13.66], [-1.23, -0.62, 13.84], [-3.81, -6.41, 14.0], [-4.9, -3.33, 14.29], [-1.7, -5.53, 14.96], [-2.78, -2.46, 15.25], [-5.36, -8.24, 15.41], [-4.25, -2.9, 15.58], [-4.66, -10.62, 15.6], [-4.78, -6.19, 15.97], [-1.81, -0.61, 15.97], [-4.9, -1.76, 16.34], [-5.32, -9.48, 16.36], [-4.2, -4.14, 16.53], [-2.0, -9.92, 16.69], [-3.09, -6.85, 16.98], [-4.66, -9.05, 17.65], [-0.97, -5.97, 17.94], [-2.39, -0.6, 18.1], [-2.43, -6.41, 18.27], [-1.7, -2.98, 18.29], [-2.97, -9.7, 18.66], [-4.78, -4.13, 18.66], [-3.09, -5.28, 19.03], [-2.35, -1.84, 19.05], [-2.39, -7.65, 19.22], [-3.81, -2.28, 19.38], [-1.27, -10.36, 19.67], [-1.75, -1.47, 20.43], [-4.0, -9.41, 20.7], [-0.4, -4.06, 20.89], [-5.44, -9.89, 20.95], [-4.85, -6.51, 21.12], [-4.69, -1.9, 21.33], [-2.99, -7.41, 21.25], [-1.35, -8.83, 21.73], [-5.39, -5.32, 21.94], [-0.42, -11.07, 21.87], [-2.1, -5.62, 21.97], [-3.98, -2.22, 23.29], [-4.83, -5.25, 23.36], [-1.92, -0.88, 23.9], [-3.35, -8.34, 23.25], [-3.35, -1.27, 24.34], [-3.17, -9.47, 25.39], [-2.71, -4.59, 24.25], [2.85, -10.3, 23.63], [-4.18, -0.03, 24.69], [-4.01, -8.37, 24.62], [-3.31, -2.08, 25.66], [-5.53, -8.56, 24.6], [-3.79, -7.08, 25.44], [-4.86, -8.69, 37.23], [-1.98, -7.76, 38.07], [-1.98, -7.76, 34.96], [-4.86, -8.69, 34.18], [-4.86, -8.66, 31.14], [-1.97, -7.74, 31.43], [-1.99, -7.78, 26.79], [-4.9, -8.66, 28.1], [-6.68, -3.11, 37.23], [-3.79, -2.18, 38.07], [-3.79, -2.18, 34.96], [-6.68, -3.11, 34.18], [-6.7, -3.1, 30.98], [-3.78, -2.15, 31.03], [-3.71, -2.23, 27.74], [-6.65, -3.15, 27.92], [-0.91, -1.26, 37.23], [-7.58, -0.32, 38.07], [-7.58, -0.33, 34.96], [-0.9, -1.25, 34.18], [-0.86, -1.28, 30.95], [-7.59, -0.32, 31.46], [-7.56, -0.29, 26.69], [-0.74, -1.21, 27.83], [-1.07, -10.55, 37.23], [1.82, -9.62, 38.07], [1.82, -9.62, 34.96], [-1.07, -10.55, 34.18], [-1.12, -10.52, 31.14], [1.81, -9.63, 31.22], [1.73, -9.61, 28.08], [-1.24, -10.5, 28.07], [0.91, -6.83, 37.23], [-5.77, -5.9, 38.07], [-5.77, -5.9, 34.96], [0.91, -6.83, 34.18], [0.93, -6.8, 31.06], [-5.75, -5.87, 31.49], [-6.09, -6.62, 25.9], [0.85, -6.78, 27.99], [-2.88, -4.97, 37.23], [0.0, -4.04, 38.07], [0.0, -4.04, 34.96], [-2.88, -4.97, 34.18], [-2.84, -4.95, 31.07], [0.02, -4.03, 31.56], [0.04, -3.99, 28.57], [-2.8, -5.09, 28.02]], "relaxed_positions_A": [[-6.9, -5.25, 6.78], [-0.36, -3.31, 6.73], [2.29, -8.83, 7.33], [-6.34, -3.95, 7.46], [-5.23, -0.04, 7.37], [-6.69, -6.96, 7.94], [0.51, -1.77, 7.87], [-7.33, -2.8, 7.64], [2.44, -10.12, 8.21], [-5.81, -4.46, 8.81], [1.06, -10.69, 8.59], [-0.02, -7.28, 8.77], [-6.39, -9.69, 9.48], [2.04, -6.62, 9.88], [-9.09, -1.32, 9.98], [0.55, -7.03, 10.17], [-8.25, -3.62, 10.26], [0.05, -10.41, 10.48], [-6.58, -4.81, 10.68], [-0.06, -5.94, 11.01], [0.61, -2.52, 11.0], [0.53, -8.32, 11.04], [-5.62, -2.96, 11.37], [1.69, -10.99, 11.6], [-8.29, -2.02, 12.26], [-0.97, -10.1, 12.55], [-7.18, -4.73, 12.71], [2.35, -10.53, 12.89], [-6.48, -7.1, 12.91], [-6.6, -2.68, 13.28], [0.0, -8.25, 13.28], [1.7, -9.4, 13.65], [-7.13, -5.97, 13.66], [-6.02, -0.62, 13.84], [0.97, -6.41, 14.0], [-0.12, -3.33, 14.29], [-6.48, -5.53, 14.96], [-7.57, -2.46, 15.25], [-0.58, -8.24, 15.41], [0.53, -2.9, 15.58], [0.12, -10.62, 15.6], [0.0, -6.19, 15.97], [-6.6, -0.61, 15.97], [-0.12, -1.76, 16.34], [-0.53, -9.48, 16.36], [0.58, -4.14, 16.53], [2.78, -9.92, 16.69], [1.7, -6.85, 16.98], [0.12, -9.05, 17.65], [-5.75, -5.97, 17.94], [-7.18, -0.6, 18.1], [-7.22, -6.41, 18.27], [-6.48, -2.98, 18.29], [1.81, -9.7, 18.66], [0.0, -4.13, 18.66], [1.7, -5.28, 19.03], [-7.13, -1.84, 19.05], [2.39, -7.65, 19.22], [-8.6, -2.28, 19.38], [-6.06, -10.36, 19.67], [-6.51, -1.46, 20.38], [0.85, -9.39, 20.55], [-5.3, -4.13, 20.92], [-0.52, -10.0, 20.92], [0.22, -6.43, 21.35], [0.12, -2.0, 21.38], [1.87, -7.64, 21.46], [-6.07, -8.9, 21.78], [-0.62, -5.27, 21.85], [-5.14, -11.21, 21.74], [-6.67, -5.92, 22.29], [-8.21, -2.18, 23.14], [-0.28, -4.71, 23.22], [-6.5, -0.28, 23.14], [1.53, -6.84, 24.8], [-7.58, -1.02, 23.93], [1.08, -8.76, 23.28], [-7.6, -3.79, 25.66], [-1.49, -9.99, 23.75], [-8.63, -0.07, 24.58], [0.9, -8.22, 24.71], [-6.93, -1.58, 25.23], [-0.68, -8.24, 24.96], [1.5, -9.2, 25.74], [-2.11, -5.25, 6.78], [-5.15, -3.31, 6.73], [-2.49, -8.83, 7.33], [-1.55, -3.95, 7.46], [-0.45, -0.04, 7.37], [-1.91, -6.96, 7.94], [-4.27, -1.77, 7.87], [-2.55, -2.8, 7.64], [-2.34, -10.12, 8.21], [-1.03, -4.46, 8.81], [-3.73, -10.69, 8.59], [-4.81, -7.28, 8.77], [-1.6, -9.69, 9.48], [-2.74, -6.62, 9.88], [-4.3, -1.32, 9.98], [-4.23, -7.03, 10.17], [-3.47, -3.62, 10.26], [-4.73, -10.41, 10.48], [-1.8, -4.81, 10.68], [-4.85, -5.94, 11.01], [-4.17, -2.52, 11.0], [-4.25, -8.32, 11.04], [-0.83, -2.96, 11.37], [-3.09, -10.99, 11.6], [-3.51, -2.02, 12.26], [-5.75, -10.1, 12.55], [-2.39, -4.73, 12.71], [-2.43, -10.53, 12.89], [-1.7, -7.1, 12.91], [-1.81, -2.68, 13.28], [-4.78, -8.25, 13.28], [-3.09, -9.4, 13.65], [-2.35, -5.97, 13.66], [-1.23, -0.62, 13.84], [-3.81, -6.41, 14.0], [-4.9, -3.33, 14.29], [-1.7, -5.53, 14.96], [-2.78, -2.46, 15.25], [-5.36, -8.24, 15.41], [-4.25, -2.9, 15.58], [-4.66, -10.62, 15.6], [-4.78, -6.19, 15.97], [-1.81, -0.61, 15.97], [-4.9, -1.76, 16.34], [-5.32, -9.48, 16.36], [-4.2, -4.14, 16.53], [-2.0, -9.92, 16.69], [-3.09, -6.85, 16.98], [-4.66, -9.05, 17.65], [-0.97, -5.97, 17.94], [-2.39, -0.6, 18.1], [-2.43, -6.41, 18.27], [-1.7, -2.98, 18.29], [-2.97, -9.7, 18.66], [-4.78, -4.13, 18.66], [-3.09, -5.28, 19.03], [-2.35, -1.84, 19.05], [-2.39, -7.65, 19.22], [-3.81, -2.28, 19.38], [-1.27, -10.36, 19.67], [-1.71, -1.48, 20.39], [-3.93, -9.37, 20.55], [-0.39, -4.05, 20.85], [-5.34, -9.93, 20.93], [-4.7, -6.55, 20.9], [-4.79, -2.0, 21.38], [-2.92, -7.55, 21.33], [-1.28, -8.99, 21.82], [-5.25, -5.44, 21.78], [-0.32, -11.25, 21.79], [-2.08, -5.71, 21.77], [-4.63, -2.43, 23.36], [-4.53, -5.25, 23.11], [-2.27, -2.29, 24.23], [-3.25, -8.49, 23.24], [-3.73, -1.86, 24.47], [-3.19, -9.36, 25.49], [-1.13, -4.07, 25.1], [2.31, -11.0, 23.51], [-3.82, -0.3, 24.55], [-3.96, -8.31, 24.58], [-4.2, -2.41, 25.83], [-5.46, -8.34, 24.52], [-3.6, -6.94, 25.23], [-5.14, -8.54, 37.19], [-2.25, -7.6, 38.04], [-2.25, -7.61, 34.93], [-5.14, -8.53, 34.15], [-5.1, -8.54, 31.05], [-2.23, -7.61, 31.46], [-2.07, -7.56, 26.7], [-5.05, -8.56, 28.1], [-6.95, -2.96, 37.19], [-4.06, -2.03, 38.04], [-4.06, -2.03, 34.93], [-6.95, -2.96, 34.15], [-6.97, -2.98, 31.16], [-4.03, -2.02, 31.19], [-4.14, -2.19, 27.88], [-7.11, -2.59, 28.31], [-1.18, -1.1, 37.19], [-7.86, -0.17, 38.04], [-7.86, -0.17, 34.93], [-1.18, -1.1, 34.15], [-1.13, -1.1, 30.88], [-7.87, -0.17, 31.52], [-7.84, -0.03, 26.62], [-1.2, -1.09, 27.78], [-1.34, -10.39, 37.19], [1.54, -9.46, 38.04], [1.54, -9.47, 34.93], [-1.34, -10.39, 34.15], [-1.38, -10.39, 31.08], [1.55, -9.48, 31.16], [1.62, -9.38, 27.86], [-1.35, -10.34, 28.04], [0.64, -6.68, 37.19], [-6.04, -5.75, 38.04], [-6.04, -5.75, 34.93], [0.64, -6.67, 34.15], [0.64, -6.66, 31.03], [-6.04, -5.76, 31.47], [-5.95, -6.14, 24.52], [0.62, -6.63, 28.03], [-3.16, -4.82, 37.19], [-0.27, -3.89, 38.04], [-0.27, -3.89, 34.93], [-3.16, -4.82, 34.15], [-3.14, -4.83, 31.06], [-0.29, -3.88, 31.3], [-0.41, -3.92, 28.1], [-3.33, -5.05, 28.17]], "largest_force_eV_per_A": 0.05}, "notes_on_the_results": {"warnings": ["The Fermi level has reached r²SCAN's own conduction band, whose carriers hold it back, so the barriers are less sure. The edges are read just behind the relaxed atoms.", "The joined cell has rearranged, moving an atom of In in InPO₄ by 2.6 Å and an atom of Ho in HoTe by 3.5 Å, and another search could end elsewhere.", "The crystals have begun to react or mix, and the values include that. These atoms have lost at least half of their shortest bonds to their own crystal, and are bonded to the other: 1 In of InPO₄ (from O to Te), 1 In of InPO₄ (from O to Ho) and 1 Ho of HoTe (from Te to O).", "Alone, the slab of InPO₄ has rearranged, moving an atom of O by 1.8 Å. Its bare levels are that slab's, and the work is measured against it.", "In the joined cell, through much of the slab of HoTe, some distances between neighbours have changed by about 0.4 Å beyond any strain, so it may no longer have the structure that is named."]}, "run_times": ["structure search with the learned potential PET-MAD and D3 (216 atoms): 734 s on 16 vCPUs (Intel Xeon).", "r²SCAN+rVV10 potentials and edges of a bulk crystal in our DFT code (12 atoms): 8 s on 16 vCPUs (AMD EPYC).", "HSE06 band edges of a bulk crystal in our DFT code (12 atoms): 18 s on 16 vCPUs (AMD EPYC).", "r²SCAN+rVV10 relaxation of a slab in our DFT code, 4 runs (48 to 216 atoms): 73 to 3,358 s each on 16 vCPUs (AMD EPYC, Intel Xeon).", "r²SCAN+rVV10 single point of a slab in our DFT code (216 atoms): 509 s on 60 vCPUs (Intel Xeon).", "r²SCAN+rVV10 single point of a slab in our DFT code, 2 runs (48 to 168 atoms): 74 to 267 s each on 16 vCPUs (Intel Xeon)."]}